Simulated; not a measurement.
{"property": "wetting of a surface by a metal: the energies of its first pseudomorphic layers", "metal": "Ta", "substrate": "Ru(0001)", "series": ["Whole layers on Ru(0001), by the metal", "Whole layers of Ta, by the substrate"], "slab": "The slab was cut from the bulk crystal, and its lowest 2 atoms are held. Its cell has 8 atoms.", "method": "Plane-wave PAW DFT, with a dipole correction, a 18×18 k-mesh and 0.15 eV of Gaussian smearing, from which the energies are extrapolated to none. r²SCAN+rVV10 (cutoff 450 eV) chose the structures. PBEsol (420 eV), rev-vdW-DF2 (420 eV) and RPBE (420 eV) relaxed those again wherever they give a value, with no wider search. Each of these has its own lattice constant, with r²SCAN+rVV10's c/a. In the DFT code each final energy had a search for lower electronic states with collinear spins, which doesn't try every magnetic order. There is no spin–orbit, zero-point or thermal term, and no vibrations were calculated. The free atom is in each method's lowest state, which needn't be the real atom's.", "search": "Each layer has one atom in the face's smallest cell. It was relaxed from each deep hollow of the best stack so far. Each method then relaxed the best again from a shifted start with no symmetry, while the other places may be saddles. The buried layer began as the first, with its atom and the substrate's top one swapped. The face's smallest cell allows nothing with a longer period, such as a slightly denser or looser layer, a dislocation, a ripple, or an alloy or antiferromagnetic order within a layer, any of which could lie lower. The clean face is unreconstructed too, which favours wetting where the real one reconstructs.", "definitions": "A layer's energy is the best stack's with it less the best without it, for each atom, over the unstrained bulk metal. If the first is negative, a whole layer is lower than large islands on this bare surface, so the metal wets it in equilibrium. If it's positive, this pseudomorphic layer alone doesn't wet.", "known_errors": "This method missed our own mark against measurements. In r²SCAN+rVV10 the first layer's sign gave the observed growth in 29 of 35 pairs, and wrongly said 'wets' in 1 and 'does not wet' in 5, while guessing that metals alone are wetted gets 29. Most of the latter misses are cobalt's. Real growth needn't be in equilibrium, and no nitride or carbide was among those pairs. On twelve of their own faces, metals' layers, which should be zero, were within 0.04 eV of it (about 1% of their cohesive energies). The smallest cell can hold a layer that isn't stable. Growing a stack layer by layer can miss a lower one. ", "layers'_energies_over_the_bulk_metal_eV": {"layer 1": {"r²SCAN+rVV10": 0.26, "PBEsol": 0.21, "rev-vdW-DF2": 0.2, "RPBE": 0.29}, "layer 2": {"r²SCAN+rVV10": 0.33, "PBEsol": 0.31, "rev-vdW-DF2": 0.29, "RPBE": 0.3}, "layer 3": {"r²SCAN+rVV10": 0.48, "PBEsol": 0.46, "rev-vdW-DF2": 0.43, "RPBE": 0.44}}, "agreement_on_the_sign": {"layer 1": "all 4 methods agree", "layer 2": "all 4 methods agree", "layer 3": "all 4 methods agree"}, "first_layer's_change_of_the_surface_energy_J_per_m2": {"r²SCAN+rVV10": 0.65, "PBEsol": 0.55, "rev-vdW-DF2": 0.51, "RPBE": 0.71}, "first_layer's_binding_against_free_atoms_eV": {"r²SCAN+rVV10": 8.05, "PBEsol": 8.72, "rev-vdW-DF2": 8.05, "RPBE": 7.19}, "first_layer_buried_under_the_substrate's_top_layer_over_lying_on_it_eV": {"r²SCAN+rVV10": -0.16, "PBEsol": -0.09, "rev-vdW-DF2": -0.13, "RPBE": -0.21}, "free_atom's_unpaired_electrons": {"r²SCAN+rVV10": 3.0, "PBEsol": 3.0, "rev-vdW-DF2": 3.0, "RPBE": 3.0}, "bulk_metal_cohesive_energy_eV": {"r²SCAN+rVV10": 8.31, "PBEsol": 8.93, "rev-vdW-DF2": 8.26, "RPBE": 7.48}, "in_r²SCAN+rVV10": {"surface_cell_ang": [[2.697, 0.0], [1.348, 2.335]], "bulk_metal": "bcc, with a = 3.294 Å", "principal_strains_of_the_layers_percent": {"against its own bcc (110)": [0.3, -18.1], "against fcc (111) at the same volume per atom": [-8.1, -8.1]}, "clean_slab": {"work_function_eV": 5.11}, "with 1 layer": {"neighbours_beneath_from_the_first_layer_up": ["3 Ru at 2.82 Å, and straight above Ru at a depth of 4.45 Å"], "top_layer's_other_places_over_this_one_eV": {"3 Ru at 2.82 Å": 0.03}, "bader_charges_from_the_first_layer_up_e": [0.29], "Hirshfeld_moments_from_the_first_layer_up_muB": [0.0], "top_layer's_d_band_centre_within_-10_to_8_eV_of_the_Fermi_level_eV": 0.92, "work_function_eV": 5.49, "atoms_ang": ["Ru 0.000 0.000 2.000", "Ru 2.697 1.557 4.127", "Ru 0.000 0.000 6.240", "Ru 2.697 1.556 8.378", "Ru 0.000 -0.001 10.506", "Ru 2.697 1.556 12.636", "Ru 0.000 -0.001 14.747", "Ru 2.697 1.556 16.854", "Ta 4.045 2.334 19.202"]}, "with 2 layers": {"neighbours_beneath_from_the_first_layer_up": ["1 Ru at 2.79 Å, 1 Ru at 2.85 Å and 1 Ru at 2.86 Å, and straight above Ru at a depth of 4.48 Å", "2 Ta at 2.87 Å"], "top_layer's_other_places_over_this_one_eV": {"3 Ta at 3.04 Å": 0.08}, "bader_charges_from_the_first_layer_up_e": [0.35, -0.04], "Hirshfeld_moments_from_the_first_layer_up_muB": [0.0, 0.0], "top_layer's_d_band_centre_within_-10_to_8_eV_of_the_Fermi_level_eV": 1.0, "work_function_eV": 5.51, "atoms_ang": ["Ru 0.000 0.000 2.000", "Ru 2.697 1.557 4.127", "Ru -0.002 0.002 6.241", "Ru 2.693 1.560 8.380", "Ru -0.005 0.006 10.508", "Ru 2.690 1.565 12.641", "Ru -0.008 0.009 14.753", "Ru 2.688 1.552 16.864", "Ta 4.030 2.402 19.230", "Ta 6.725 4.712 21.767"]}, "with 3 layers": {"neighbours_beneath_from_the_first_layer_up": ["1 Ru at 2.81 Å, 1 Ru at 2.84 Å and 1 Ru at 2.86 Å, and straight above Ru at a depth of 4.48 Å", "2 Ta at 2.93 Å", "2 Ta at 2.89 Å"], "top_layer's_other_places_over_this_one_eV": {"3 Ta at 3.04 Å, and straight above Ta at a depth of 5.27 Å": 0.1}, "bader_charges_from_the_first_layer_up_e": [0.3, 0.03, -0.03], "Hirshfeld_moments_from_the_first_layer_up_muB": [0.0, 0.0, 0.0], "top_layer's_d_band_centre_within_-10_to_8_eV_of_the_Fermi_level_eV": 1.0, "work_function_eV": 5.56, "atoms_ang": ["Ru 0.000 0.000 2.000", "Ru 2.697 1.557 4.127", "Ru 0.000 0.000 6.241", "Ru 2.696 1.557 8.381", "Ru -0.001 0.001 10.508", "Ru 2.695 1.556 12.640", "Ru -0.002 -0.001 14.753", "Ru 2.696 1.550 16.863", "Ta 4.030 2.372 19.235", "Ta 6.726 4.684 21.832", "Ta 7.403 5.858 24.386"]}, "with the buried layer": {"top_atoms_ang": ["Ru 2.697 1.557 12.632", "Ru 0.000 0.000 14.738", "Ta 2.697 1.556 17.109", "Ru 4.045 2.334 19.332"]}}, "run_times": ["r²SCAN+rVV10 relaxation of a bulk metal in the DFT code, 2 runs (1 to 2 atoms): 12 s each on 8 vCPUs (AMD EPYC).", "r²SCAN+rVV10 relaxation of a clean slab (8 atoms): 75 s on 16 vCPUs (AMD EPYC).", "r²SCAN+rVV10 relaxation of whole layers, with the search for lower states, in the DFT code, 10 runs (9 to 11 atoms): 158 to 510 s each on 8 vCPUs (AMD EPYC).", "r²SCAN+rVV10 relaxation of whole layers from a shifted start, with no symmetry, in the DFT code, 4 runs (9 to 11 atoms): 53 to 133 s each on 8 vCPUs (AMD EPYC).", "PBEsol relaxation of a bulk metal in the DFT code, 2 runs (1 to 2 atoms): 8 s each on 8 vCPUs (AMD EPYC).", "PBEsol relaxation of a clean slab (8 atoms): 5 s on 16 vCPUs (AMD EPYC).", "PBEsol relaxation of whole layers, with the search for lower states, in the DFT code, 4 runs (9 to 11 atoms): 84 to 130 s each on 8 vCPUs (AMD EPYC).", "PBEsol relaxation of whole layers from a shifted start, with no symmetry, in the DFT code, 4 runs (9 to 11 atoms): 37 to 59 s each on 8 vCPUs (AMD EPYC).", "rev-vdW-DF2 relaxation of a bulk metal in the DFT code, 2 runs (1 to 2 atoms): 9 to 11 s each on 8 vCPUs (AMD EPYC).", "rev-vdW-DF2 relaxation of a clean slab (8 atoms): 6 s on 16 vCPUs (AMD EPYC).", "rev-vdW-DF2 relaxation of whole layers, with the search for lower states, in the DFT code, 4 runs (9 to 11 atoms): 104 to 145 s each on 8 vCPUs (AMD EPYC).", "rev-vdW-DF2 relaxation of whole layers from a shifted start, with no symmetry, in the DFT code, 4 runs (9 to 11 atoms): 38 to 69 s each on 8 vCPUs (AMD EPYC).", "RPBE relaxation of a bulk metal in the DFT code, 2 runs (1 to 2 atoms): 8 to 9 s each on 8 vCPUs (AMD EPYC).", "RPBE relaxation of a clean slab (8 atoms): 5 s on 16 vCPUs (AMD EPYC).", "RPBE relaxation of whole layers, with the search for lower states, in the DFT code, 4 runs (9 to 11 atoms): 75 to 131 s each on 8 vCPUs (AMD EPYC).", "RPBE relaxation of whole layers from a shifted start, with no symmetry, in the DFT code, 4 runs (9 to 11 atoms): 37 to 59 s each on 8 vCPUs (AMD EPYC).", "r²SCAN+rVV10 single point of a clean slab, with the search for lower states, in the DFT code (8 atoms): 68 s on 16 vCPUs (AMD EPYC).", "r²SCAN+rVV10 states of a free atom in the DFT code (1 atoms): 49 s on 8 vCPUs (AMD EPYC).", "PBEsol single point of a clean slab, with the search for lower states, in the DFT code (8 atoms): 31 s on 16 vCPUs (AMD EPYC).", "PBEsol states of a free atom in the DFT code (1 atoms): 16 s on 8 vCPUs (AMD EPYC).", "rev-vdW-DF2 single point of a clean slab, with the search for lower states, in the DFT code (8 atoms): 32 s on 16 vCPUs (AMD EPYC).", "rev-vdW-DF2 states of a free atom in the DFT code (1 atoms): 31 s on 8 vCPUs (AMD EPYC).", "RPBE single point of a clean slab, with the search for lower states, in the DFT code (8 atoms): 35 s on 16 vCPUs (AMD EPYC).", "RPBE states of a free atom in the DFT code (1 atoms): 17 s on 8 vCPUs (AMD EPYC)."]}